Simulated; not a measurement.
{"series": "Wet etching by H₃O⁺ (hydrolysis), with 3 further water molecules: M(OH) with three M′H₃ groups, one of which leaves", "what_changes": "the elements M and M′", "about": "These values are gathered from the members' own records, and the series may have further members that aren't given here. A pair of members is compared in the methods that have both. The methods disagree on it if two put it in opposite orders, each by more than any stated margin, and it's otherwise too close to tell if one is within that margin. Signs are counted likewise. A percentage is null where the mean size is within the margin. Agreement between methods doesn't show that they're right.", "quantities": [{"quantity": "the free-energy barrier at 25 °C, in kJ/mol, as the largest rise from the separate reactants, their complex or an intermediate", "methods_and_checks": ["Each cluster is a free molecule, whose name gives the bond that breaks after a dash, or as atoms 1 and 2 of its SMILES, and one step's rate isn't a film's etch rate. The functionals' values are def2-TZVPD single points by PySCF 2.15.1, in SMD water unless another continuum is named, on B3LYP-D4's structures, which a learned potential proposed, and with B3LYP-D4's vibrations. Any CCSD(T) is Psi4 1.11's DLPNO, with MP2's correction to the basis limit and ωB97M-V's solvation. The separate reactants are the cluster alone, and the etchant with its waters, each at 1 mol/L but for water, which is pure. Every method's barrier is along the path whose top is the lowest found by ωB97M-V, though it may start from a minimum beside that path, and every method's highest free energy is on that same path, which needn't be the lowest by the other methods. These calculations missed their check against measurements. ωB97M-V's barriers are 13 kJ/mol (17%) off on average for molecules in water, and order 49 of 53 clearly different pairs rightly, but its differences are about as far off as the measured ones are large. Against films' etch rates it's 27 kJ/mol (30%) off for Si, Ge and their compounds, and 44 (54%) too low for metals' oxides. It orders only 24 of 35 clear pairs of films rightly, and wrongly makes nitride faster than silica in dilute HF, and Ge slower than Si in H₂O₂.", "H₃O⁺ has to stay beside the bond, and one of its own few waters attacks, so its barrier is probably higher than in a bath. ", "Water's own path also runs in such a bath, so a barrier above water's doesn't mean that this etchant slows the step."], "members": [{"member": "Si(SiH₃)₂(OH)–SiH₃", "note": "Direct.", "PBE0-D3(BJ)": 159.8, "r²SCAN-D4": 158.2, "LC-ωPBE-D3(BJ)": 174.2, "CCSD(T)": 176.0, "ωB97M-V in C-PCM": 185.2}, {"member": "Si(GeH₃)₂(OH)–GeH₃", "note": "Direct.", "PBE0-D3(BJ)": 140.3, "r²SCAN-D4": 137.9, "LC-ωPBE-D3(BJ)": 156.0, "ωB97M-V in C-PCM": 165.8}, {"member": "Ge(SiH₃)₂(OH)–SiH₃", "note": "Direct.", "ωB97M-V": 181.1, "PBE0-D3(BJ)": 176.8, "r²SCAN-D4": 174.4, "LC-ωPBE-D3(BJ)": 191.1, "ωB97M-V in C-PCM": 188.6}, {"member": "Ge(GeH₃)₂(OH)–GeH₃", "note": "Direct.", "ωB97M-V": 163.7, "PBE0-D3(BJ)": 164.6, "r²SCAN-D4": 162.1, "LC-ωPBE-D3(BJ)": 179.9, "ωB97M-V in C-PCM": 184.7}]}, {"quantity": "the path's highest free energy above the separate reactants at 25 °C, in kJ/mol", "methods_and_checks": ["Each cluster is a free molecule, whose name gives the bond that breaks after a dash, or as atoms 1 and 2 of its SMILES, and one step's rate isn't a film's etch rate. The functionals' values are def2-TZVPD single points by PySCF 2.15.1, in SMD water unless another continuum is named, on B3LYP-D4's structures, which a learned potential proposed, and with B3LYP-D4's vibrations. Any CCSD(T) is Psi4 1.11's DLPNO, with MP2's correction to the basis limit and ωB97M-V's solvation. The separate reactants are the cluster alone, and the etchant with its waters, each at 1 mol/L but for water, which is pure. Every method's barrier is along the path whose top is the lowest found by ωB97M-V, though it may start from a minimum beside that path, and every method's highest free energy is on that same path, which needn't be the lowest by the other methods. These calculations missed their check against measurements. ωB97M-V's barriers are 13 kJ/mol (17%) off on average for molecules in water, and order 49 of 53 clearly different pairs rightly, but its differences are about as far off as the measured ones are large. Against films' etch rates it's 27 kJ/mol (30%) off for Si, Ge and their compounds, and 44 (54%) too low for metals' oxides. It orders only 24 of 35 clear pairs of films rightly, and wrongly makes nitride faster than silica in dilute HF, and Ge slower than Si in H₂O₂.", "H₃O⁺ has to stay beside the bond, and one of its own few waters attacks, so its barrier is probably higher than in a bath. ", "Water's own path also runs in such a bath, so a barrier above water's doesn't mean that this etchant slows the step."], "members": [{"member": "Si(SiH₃)₂(OH)–SiH₃", "PBE0-D3(BJ)": 159.8, "r²SCAN-D4": 158.2, "LC-ωPBE-D3(BJ)": 174.2, "CCSD(T)": 176.0, "ωB97M-V in C-PCM": 185.2}, {"member": "Si(GeH₃)₂(OH)–GeH₃", "PBE0-D3(BJ)": 140.3, "r²SCAN-D4": 137.9, "LC-ωPBE-D3(BJ)": 156.0, "ωB97M-V in C-PCM": 165.8}, {"member": "Ge(SiH₃)₂(OH)–SiH₃", "ωB97M-V": 181.1, "PBE0-D3(BJ)": 176.8, "r²SCAN-D4": 174.4, "LC-ωPBE-D3(BJ)": 191.1, "ωB97M-V in C-PCM": 188.6}, {"member": "Ge(GeH₃)₂(OH)–GeH₃", "ωB97M-V": 163.7, "PBE0-D3(BJ)": 164.6, "r²SCAN-D4": 162.1, "LC-ωPBE-D3(BJ)": 179.9, "ωB97M-V in C-PCM": 184.7}]}]}